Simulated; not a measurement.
{"series": "Adsorption of CH4 on anatase TiO₂(001)", "what_changes": "how the surface is ended", "about": "These values are gathered from the members' own records, and the series may have further members that aren't given here. A pair of members is compared in the methods that have both. The methods disagree on it if two put it in opposite orders, each by more than any stated margin, and it's otherwise too close to tell if one is within that margin. Signs are counted likewise. A percentage is null where the mean size is within the margin. Agreement between methods doesn't show that they're right.", "quantities": [{"quantity": "adsorption energy, in eV", "methods_and_checks": ["Plane-wave PAW DFT, with one adsorbate in a periodic slab's cell. A learned potential proposed the poses, r²SCAN+rVV10 relaxed the best, and the other functionals took its lowest structure, which they relaxed again on metals and left as it was elsewhere, so another form may be lower in them. Each value is for the lowest structure found in which the adsorbate stays whole, counted from the clean slab and the free adsorbate, and is negative for binding. A member that reacted in every start, or in effect in its lowest structure, is missing. Reactions weren't searched for and no barrier was calculated, so a member with no remark on a lower product may be only metastable too. Members can also differ in their cell, as each one's coverage shows, and unlike surfaces in their slab's thickness and in how fully they're ended."], "members": [{"member": "bare anatase TiO₂(001)", "note": "0.8 per nm²; no bond to the surface; counted from a metastable form of the clean slab", "r²SCAN+rVV10": -0.21, "rev-vdW-DF2": -0.14, "RPBE-D3": -0.23, "HSE06-D3": -0.23, "ωB97M-V": -0.21}, {"member": "fluorinated anatase TiO₂(001), with 4.7 terminal F per nm²", "note": "0.8 per nm²; no bond to the surface; its class is unchecked against measurements", "r²SCAN+rVV10": -0.17, "rev-vdW-DF2": -0.13, "RPBE-D3": -0.21, "HSE06-D3": -0.21, "ωB97M-V": -0.18}, {"member": "hydroxylated anatase TiO₂(001), with 4.7 terminal OH per nm²", "note": "0.8 per nm²; no bond to the surface; its class is unchecked against measurements", "r²SCAN+rVV10": -0.19, "rev-vdW-DF2": -0.15, "RPBE-D3": -0.21, "HSE06-D3": -0.21, "ωB97M-V": -0.18}], "agreement": {"margin": 0.05, "all methods": {"on_each_member's_sign": {"agree": 3, "disagree": 0}, "on_each_pair's_order": {"agree": 0, "disagree": 0, "too_close_to_tell": 3}}, "rev-vdW-DF2 against r²SCAN+rVV10": {"on_each_member's_sign": {"agree": 3, "disagree": 0}, "on_each_pair's_order": {"agree": 0, "disagree": 0, "too_close_to_tell": 3}, "mean_difference": 0.05, "mean_absolute_difference_as_percent_of_the_mean_size": 26.3, "mean_absolute_difference_in_changes_between_members_as_percent_of_their_mean_size": null}, "RPBE-D3 against r²SCAN+rVV10": {"on_each_member's_sign": {"agree": 3, "disagree": 0}, "on_each_pair's_order": {"agree": 0, "disagree": 0, "too_close_to_tell": 3}, "mean_difference": -0.0267, "mean_absolute_difference_as_percent_of_the_mean_size": 14.0, "mean_absolute_difference_in_changes_between_members_as_percent_of_their_mean_size": null}, "HSE06-D3 against r²SCAN+rVV10": {"on_each_member's_sign": {"agree": 3, "disagree": 0}, "on_each_pair's_order": {"agree": 0, "disagree": 0, "too_close_to_tell": 3}, "mean_difference": -0.0267, "mean_absolute_difference_as_percent_of_the_mean_size": 14.0, "mean_absolute_difference_in_changes_between_members_as_percent_of_their_mean_size": null}, "ωB97M-V against r²SCAN+rVV10": {"on_each_member's_sign": {"agree": 3, "disagree": 0}, "on_each_pair's_order": {"agree": 0, "disagree": 0, "too_close_to_tell": 3}, "mean_difference": 0.0, "mean_absolute_difference_as_percent_of_the_mean_size": 3.5, "mean_absolute_difference_in_changes_between_members_as_percent_of_their_mean_size": null}}}]}